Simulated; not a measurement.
{"formula": "Sc2PtGa", "space_group": "P2_1/m", "property": "Bader charges", "method": {"name": "r²SCAN, with Bader's analysis of the density", "program": "our DFT code", "known_error": "In our tests on over 100 crystals, our DFT code's and VASP's mean charges of an element differed by 0.01 e in the median, and by about 0.3 e at most, in perchlorates, where our DFT code's match a calculation with all the electrons."}, "notes": ["A Bader charge is not an oxidation state: in a salt it's usually smaller, and in an alloy it also counts how the atoms share the space.", "Our own script averages the atoms' charges, and gives any maximum of the density on a bond between two like atoms of a non-metal or metalloid to those atoms.", "Electrons between the atoms, as in an electride, count as an atom's unless the density has a maximum there.", "The values leave out spin–orbit coupling."], "caution": "The crystal's structure or ground state is in some doubt; see the notes after the results.", "values": {"mean_charges_e": {"Sc": 1.57, "Pt": -2.22, "Ga": -0.91}, "mean_basin_volumes_Å3": {"Sc": 11.4, "Pt": 29.2, "Ga": 23.1}}, "structure": {"cell": {"a": 5.622, "b": 4.43, "c": 6.662, "beta": 115.18}, "sites": [["Sc", "2e", 0.1774, 0.25, 0.4098], ["Sc", "2e", 0.2417, 0.25, 0.9066], ["Pt", "2e", 0.6426, 0.25, 0.3099], ["Ga", "2e", 0.6829, 0.25, 0.7875]], "relaxed_in": "r²SCAN", "starting_structure": "a guess, made by putting other elements into another crystal's structure, and relaxing or resizing it with learned potentials"}, "ground_state": {"method": "r²SCAN", "program": "our DFT code", "energy_above_hull_meV_per_atom": 0, "magnetic_order": "none"}, "notes_on_the_results": {"notes": ["The remaining notes are on the crystal's structure and ground state.", "Learned potentials relaxed some other structures of this formula and put them higher, and DFT didn't calculate them, so one may still be lower."]}, "run_times": {"this_property": ["Our DFT code, r²SCAN single point with Bader charges (8 atoms, 576 k-points): 12 s on 16 vCPUs (AMD EPYC)."]}}